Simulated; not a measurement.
{"formula": "LiZr2N3", "space_group": "Immm", "property": "orbital make-up of the electronic states", "method": {"name": "r²SCAN, with Löwdin's projections of the states", "program": "our DFT code", "known_error": "In our tests on 61 crystals, our DFT code and VASP agreed within 0.05 eV on a centre and 1 point on a share nine times in ten, but another choice of orbitals often changes a share by 10 to 60% of itself, and typically moves a centre by 0.1 eV, or by 0.3 for an early metal's d and 0.7 for a metal's p."}, "notes": ["Our DFT code projects the states on free atoms' orbitals, made orthogonal by Löwdin's method, and our own script averages over energy, so counts and shares are approximate.", "A shell's centre is the mean energy of the middle 80% of its filled states, over all its element's atoms, and its marks are the means around their 10% and 90% points. Its count includes its share of the bonds, so a formally empty shell has one too.", "What a shell has below the lowest energy that is counted, as in the 2s bands of N, O and F, is left out, so its count can be short.", "Energies are from the valence-band top, and states are counted down to −12 eV. A shell may have gaps between its marks, so its centre is a mean and needn't be a level. Weight in a distant band can pull a mark far out, and the centre too.", "The shares of the highest filled and the lowest empty state are means over any states that are degenerate with them. Those within 0.3 eV can differ, since a flatter band nearby can outweigh that state.", "The rest of the states lies in shells that aren't named, such as most elements' outer s, or in no orbital, as between the atoms. Most metals' empty p shells aren't projected on, so their neighbours' counts and shares take in part of that weight."], "values": {"filled_shells": {"Zr 4d": {"electrons_per_atom": 2.1, "centre_eV": -3.12, "lower_mark_eV": -4.4, "upper_mark_eV": -1.6}, "N 2p": {"electrons_per_atom": 4.2, "centre_eV": -2.46, "lower_mark_eV": -4.1, "upper_mark_eV": -0.8}}, "shares_within_0.3_eV_of_the_valence_band_top_percent": {"N 2p": 94, "Zr 4d": 3, "the rest": 3}, "shares_within_0.3_eV_of_the_conduction_band_bottom_percent": {"Zr 4d": 64, "N 2p": 21, "the rest": 14}, "shares_of_the_highest_filled_state_percent": {"N 2p": 97, "the rest": 3}, "shares_of_the_lowest_empty_state_percent": {"Zr 4d": 66, "N 2p": 17, "the rest": 16}}, "structure": {"cell": {"a": 3.249, "b": 4.366, "c": 9.905}, "sites": [["Li", "2a", 0, 0, 0], ["Zr", "4i", 0, 0, 0.3388], ["N", "2d", 0.5, 0, 0.5], ["N", "4j", 0.5, 0, 0.1904]], "relaxed_in": "r²SCAN", "starting_structure": "a guess, made by putting other elements into another crystal's structure, and relaxing or resizing it with learned potentials"}, "ground_state": {"method": "r²SCAN", "program": "our DFT code", "energy_above_hull_meV_per_atom": 0, "magnetic_order": "none"}, "notes_on_the_results": {"notes": ["The remaining notes are on the crystal's structure and ground state.", "At its size, the gap in r²SCAN is typically 20 to 40% too narrow, by our tests, and can be under half the real one."]}, "run_times": {"this_property": ["Our DFT code, r²SCAN single point with density of states (6 atoms, 8×8×8 k-mesh, 18×18×18 k-mesh for the density of states): 7 s on 16 vCPUs (AMD EPYC)."]}}